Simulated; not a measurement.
{"formula": "Sr6CrN5", "space_group": "P6_3/mcm", "property": "orbital make-up of the electronic states", "method": {"name": "r²SCAN, with Löwdin's projections of the states", "program": "our DFT code", "known_error": "In our tests on 61 crystals, our DFT code and VASP agreed within 0.05 eV on a centre and 1 point on a share nine times in ten, but another choice of orbitals often changes a share by 10 to 60% of itself, and typically moves a centre by 0.1 eV, or by 0.3 for an early metal's d and 0.7 for a metal's p."}, "notes": ["Our DFT code projects the states on free atoms' orbitals, made orthogonal by Löwdin's method, and our own script averages over energy, so counts and shares are approximate.", "A shell's centre is the mean energy of the middle 80% of its filled states, over all its element's atoms, and its marks are the means around their 10% and 90% points. Its count includes its share of the bonds, so a formally empty shell has one too.", "What a shell has below the lowest energy that is counted, as in the 2s bands of N, O and F, is left out, so its count can be short.", "Energies are from the valence-band top, and states are counted down to −12 eV. A shell may have gaps between its marks, so its centre is a mean and needn't be a level. Weight in a distant band can pull a mark far out, and the centre too.", "The shares of the highest filled and the lowest empty state are means over any states that are degenerate with them. Those within 0.3 eV can differ, since a flatter band nearby can outweigh that state.", "The rest of the states lies in shells that aren't named, such as most elements' outer s, or in no orbital, as between the atoms. Most metals' empty p shells aren't projected on, so their neighbours' counts and shares take in part of that weight.", "The empty d shell of Sr is projected on for the shares, and not for the counts.", "The d shell of Sr is wide enough to take in part of the neighbours' states, so its weight in the filled states can be too high.", "The remaining notes are on the crystal's structure and ground state.", "r²SCAN can choose the wrong magnetic order, or give one to a crystal that really has none."], "caution": "The crystal's structure or ground state is in some doubt; see the notes after the results.", "values": {"filled_shells": {"Cr 3d": {"electrons_per_atom": 4.6, "centre_eV": -2.83, "lower_mark_eV": -4.4, "upper_mark_eV": -0.4}, "N 2p": {"electrons_per_atom": 4.6, "centre_eV": -2.56, "lower_mark_eV": -4.1, "upper_mark_eV": -1.5}}, "shares_within_0.3_eV_of_the_valence_band_top_percent": {"Cr 3d": 52, "N 2p": 31, "Sr 4d": 13, "the rest": 4}, "shares_within_0.3_eV_of_the_conduction_band_bottom_percent": {"Sr 4d": 49, "Cr 3d": 20, "N 2p": 17, "the rest": 13}, "shares_of_the_highest_filled_state_percent": {"Cr 3d": 53, "N 2p": 31, "Sr 4d": 11, "the rest": 4}, "shares_of_the_lowest_empty_state_percent": {"Sr 4d": 60, "N 2p": 16, "Cr 3d": 14, "the rest": 10}}, "structure": {"cell": {"a": 6.619, "c": 13.132}, "sites": [["Sr", "12k", 0.3957, 0, 0.1198], ["Cr", "2a", 0, 0, 0.25], ["N", "4d", "1/3", "2/3", 0], ["N", "6g", 0.7293, 0, 0.25]], "relaxed_in": "r²SCAN", "starting_structure": "a guess, made by putting other elements into a known structure and scaling its cell"}, "ground_state": {"method": "r²SCAN", "program": "our DFT code", "energy_above_hull_meV_per_atom": 92, "magnetic_order": "antiferromagnetic"}, "notes_on_the_results": {"notes": ["The remaining notes are on the crystal's structure and ground state.", "In its magnetic order, a distortion strains the crystal by up to 0.6% and shifts atoms by up to 0.09 Å, which is averaged out in the structure that is given.", "Without a U, the gap in r²SCAN of a compound with moments on an open d shell can be several times too narrow."]}, "run_times": {"this_property": ["Our DFT code, r²SCAN single point with density of states, 2 runs (48 atoms, 45 k-points, 225-point k-mesh for the density of states, spin-polarised): 6.0 to 6.6 min each on 16 vCPUs (AMD EPYC).", "Of these, the runs added for the analysis of the shells (methods run: r²SCAN) used 96 vCPU-minutes.", "Of these, the runs added for the analysis of the band edges (methods run: r²SCAN) used 1.8 vCPU-hours.", "A calculation may also rest on runs that weren't added for it."]}}